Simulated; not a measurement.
{"reaction": "MoOCl3 + SiH4 → MoO(SiH3)Cl2 + HCl", "what": "Silylation in the gas: the SiH3 of SiH4 takes the place of Cl on Mo, and that leaves with its H.", "about": "One reaction of two uncharged molecules in the gas. The first is a precursor for atomic layer or chemical vapour deposition, a fragment of one or the product of its earlier exchanges, and the other a co-reactant, etchant, by-product or radical that it may meet. Such reactions run where doses overlap, and are only analogues of those on a surface. The reaction was listed by rule, so the same pair may react faster in another way, and its molecules may never have been made. Each is taken as a monomer, though some, such as BH3 and many of Al's, dimerise. Formulas show which atoms are joined, and no multiple bonds.", "method": {"program": "PySCF 2.15.1, in Gaussian basis sets with density fitting. Elements beyond Kr have scalar-relativistic core potentials, and lighter ones no relativity.", "search": "The learned potential OrbMol-v2 searched each molecule's shapes, conformers and spins. It sought the path from random guesses with the bonds half made, and by drawing the free molecules together, and followed each saddle down on both sides. Isomers of one complex are taken to interconvert freely.", "structures": "The lowest few forms of each molecule and the lowest path's saddles were relaxed in ωB97X-D3(BJ), in def2-TZVP with def2-SVP on C and H. So were that path's intermediates, and the reactants' complex and the deepest one where the potential binds them by over 34 kJ/mol, in one whole spin. That functional also gave the harmonic vibrations (by finite differences), the dipoles, the Mayer bond orders and the Hirshfeld charges, whose free atoms are spherical, spin-restricted Hartree–Fock ones.", "energies": "Single points on those structures in def2-TZVPD, with no counterpoise correction. ωB97M-V is the main method, and each molecule has the spin that is lowest in it. Open shells are unrestricted, and so is a singlet saddle, pair's complex or molecule with a partly filled d shell, where ωB97X-D3(BJ) finds that lower. Those states were tested for stability only in that functional, from which the others start. The d⁰ molecules of Cr, Ru and Os were tested too, unless a doubt says otherwise, but are taken as open shells only where all four functionals prefer that by 8 kJ/mol or more, since exact exchange favours it. Other singlet molecules are restricted and untested. r²SCAN has no exact exchange, and usually puts barriers too low. Spin–orbit coupling is left out, but for the levels of free O, OH and halogen atoms, which are from separate first-order PBE0 runs in our DFT code.", "CCSD(T)": "On restricted Hartree–Fock orbitals with a frozen core, in def2-TZVPP, plus MP2's change on going to def2-QZVPP. It isn't extrapolated to a complete basis. Transition metals' outer s and p shells, and the d shells of Ga to Br and In to I, are correlated in these valence bases with no counterpoise correction, which overbinds their saddles and complexes (by up to 26 kJ/mol, or 39%, in a few tests in MP2).", "thermal_terms": "Ideal gases at 1 bar, of rigid rotors with unscaled harmonic vibrations, each in one conformer. The entropy of modes under about 100 cm⁻¹ is damped by Grimme's formula. All the methods share these terms.", "rates": "Transition-state theory from the free reactants over each saddle, with Eckart's tunnelling. That is in series with their meeting, as hard spheres 5 Å across, and with the products' parting, by detailed balance with such a meeting (or for a single product, with its falling apart at kT/h). They're forward rates, in the limit of high pressure, with any complex in a steady state. An error of 10 kJ/mol changes one eightfold at 300 °C. The shared entropies' error can be tenfold too, and isn't in the spread."}, "known_errors": ["Against measurements on small molecules, ωB97M-V missed three of our five marks. Its reaction enthalpies are off by 7 kJ/mol on average (8%) in 27 cases with no transition metal, which passed, and by 20 (24%) in 14 with one, which missed. Its 16 rates of abstraction are off threefold on average, which passed. Its 12 other rates are off twentyfold, and their changes between like cases by 106%, which missed. The worst are its only two of transition metals: Ti(NMe2)4 with NH3 is ten million times too slow, for no known reason, and Fe(CO)4 with H2, which changes spin, 20,000 times too fast. Its 20 activation energies are off by 7 kJ/mol (42%), which missed. In that order CCSD(T), which lacks that Ti case, is off by 6%, 16%, elevenfold, eightfold and 21%. Four more cases have no calculated rate. Nearly all the rates are of silanes and germanes, and none is of Mo, W, Ru, Rh or Ir, nor of an exchange between centres, a silylation, an addition to an oxo or a transfer of O.", "In 47 random cases with a rate, most of them small, a separate search from other random starts gave one over ten times higher in 1 (2%), by 300,000 times, and over ten times lower in 2.", "DFT refines only the potential's lowest saddle for a stage, unless that fails. "], "molecules": {"MoOCl3": {"spin": "doublet", "reacting_bonds": ["Mo–Cl 2.24 Å, order 1.09"], "charges_e": ["Mo +0.76"], "dipole_D": 0.93, "symmetry_number": 1}, "SiH4": {"spin": "singlet", "reacting_bonds": ["H–Si 1.48 Å, order 0.96"], "dipole_D": 0.0, "symmetry_number": 12}, "MoO(SiH3)Cl2": {"spin": "doublet", "reacting_bonds": ["Mo–Si 2.50 Å, order 0.99"], "charges_e": ["Mo +0.64"], "dipole_D": 0.25, "symmetry_number": 1}, "HCl": {"spin": "singlet", "reacting_bonds": ["H–Cl 1.28 Å, order 0.99"], "dipole_D": 1.26, "symmetry_number": 1}}, "reaction_enthalpy_at_298_K_kJ_mol": {"ωB97M-V": 55.1, "PW6B95-D3(BJ)": 60.4, "PBE0-D3(BJ)": 54.9, "r²SCAN-D4": 70.6, "CCSD(T)": 53.6, "range": "17.0 kJ/mol, 29% of their mean size", "signs": "agree"}, "of_which_zero_point_kJ_mol": -1.6, "reaction_entropy_at_298_K_J_mol_K": 2.3, "ωB97M-V_reaction_free_energy_at_1_bar_kJ_mol": {"100 °C": 54.3, "200 °C": 53.8, "300 °C": 53.1, "400 °C": 52.3}, "paths": [{"whole_spin": "doublet", "tries": 240, "path": "The lowest found. A lower one may exist.", "stages": [{"saddle_between": "the reactants' complex and the products' complex, by descents in DFT", "imaginary_mode_cm-1": "603i", "enthalpy_over_the_free_reactants_at_298_K_kJ_mol": {"ωB97M-V": 107.2, "PW6B95-D3(BJ)": 102.9, "PBE0-D3(BJ)": 87.1, "r²SCAN-D4": 96.0, "CCSD(T)": 104.3, "range": "20.1 kJ/mol, 20% of their mean size", "signs": "agree"}, "of_which_zero_point_kJ_mol": -0.9, "entropy_at_298_K_J_mol_K": -150.5, "parting": ["Mo–Cl 2.50 Å, order 0.59", "H–Si 2.00 Å, order 0.17"], "forming": ["Mo–Si 2.63 Å, order 0.78", "H–Cl 1.45 Å, order 0.57"], "other_bonds_between_the_two": ["Mo–H 2.02 Å, order 0.18"], "charge_on_the_first_reactants_atoms_e": -0.06, "spin_on_them": 0.98, "structure_Å": "Mo 0.00 0.00 0.00; Cl -0.74 0.80 2.02; Cl 1.18 -1.78 1.30; Cl -1.86 0.71 -1.12; O 1.25 0.76 -0.73; Si -0.58 -1.99 -1.63; H 0.57 -1.94 0.00; H 0.27 -3.21 -1.55; H -0.40 -1.37 -2.96; H -1.97 -2.39 -1.33"}]}], "rates": {"°C": [100, 200, 300, 400], "log10_rate_constant_cm3_per_molecule_and_s": {"ωB97M-V": [-29.1, -25.8, -23.5, -21.9], "PW6B95-D3(BJ)": [-28.5, -25.3, -23.1, -21.5], "PBE0-D3(BJ)": [-26.3, -23.5, -21.7, -20.3], "r²SCAN-D4": [-27.6, -24.5, -22.5, -21.0], "CCSD(T)": [-28.7, -25.4, -23.2, -21.6], "range": [2.8, 2.3, 1.8, 1.6]}, "ωB97M-V_log10_chance_per_collision": [-19.8, -16.4, -14.2, -12.6], "ωB97M-V_limited_at_300_°C_by": "a saddle", "ωB97M-V_tunnelling_factor_at_the_highest_saddle": [1.3, 1.2, 1.1, 1.1]}, "run_times": ["search over shapes, conformers and spins, with the learned potential OrbMol-v2, 4 runs (2 to 8 atoms): 10 to 27 s each on 4 vCPUs (AMD EPYC, Intel Xeon).", "ωB97X-D3(BJ) relaxations and vibrations, and single points in four functionals, in PySCF, 2 runs (5 to 8 atoms): 859 to 1,497 s each on 16 vCPUs (AMD EPYC, Intel Xeon).", "ωB97X-D3(BJ) relaxations and vibrations, and single points in four functionals, in PySCF, 2 runs (2 to 5 atoms): 8 to 24 s each on 4 vCPUs (AMD EPYC).", "search for a reaction's path, with the learned potential OrbMol-v2, 2 runs (10 atoms): 164 to 676 s each on 16 vCPUs (AMD EPYC, Intel Xeon).", "ωB97X-D3(BJ) saddle search and vibrations, and single points in four functionals, in PySCF (10 atoms): 2,766 s on 8 vCPUs (AMD EPYC).", "CCSD(T) in a triple-zeta basis, and MP2 in that and a quadruple-zeta one, in PySCF (10 atoms): 4,603 s on 32 vCPUs (Intel Xeon).", "CCSD(T) in a triple-zeta basis, and MP2 in that and a quadruple-zeta one, in PySCF, 2 runs (5 to 8 atoms): 1,049 to 3,189 s each on 16 vCPUs (AMD EPYC).", "CCSD(T) in a triple-zeta basis, and MP2 in that and a quadruple-zeta one, in PySCF, 2 runs (2 to 5 atoms): 4 to 38 s each on 4 vCPUs (AMD EPYC)."]}